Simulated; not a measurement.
{"formula": "La4Zr3O12", "space_group": "P1", "property": "elastic stiffness", "method": {"name": "r²SCAN, from the stresses under strains of about 1% with the atoms relaxed, at 0 K", "program": "dft", "known_error": "In our tests of r²SCAN on semiconductors and insulators without moments, the bulk modulus was typically 6% from the measured one (167 crystals), and the shear modulus 4%, mostly too high (57)."}, "notes": ["The constants are the independent ones, in Voigt's notation, with x along a and y in the plane of a and b.", "The first three moduli are a polycrystal's, as Hill's means of Reuss's and Voigt's bounds, and they give the sound speeds and the Debye temperature. The hydrostatic bulk modulus is a single crystal's, in the limit of zero pressure. The minimum conductivity is Cahill's estimate of what vibrations alone would carry in the same solid fully disordered, at high temperature, and isn't the crystal's.", "An elastically stable crystal can still have unstable vibrations.", "The remaining notes are on the crystal's structure and ground state.", "The gap in r²SCAN is typically 20 to 30% too narrow, by our tests."], "values": {"bulk_modulus_GPa": 111, "shear_modulus_GPa": 53.5, "young_modulus_GPa": 138, "poisson_ratio": 0.29, "elastically_stable": true, "elastic_constants_GPa": {"C11": 226, "C12": 103, "C13": 99.3, "C22": 151, "C23": 65.7, "C33": 209, "C44": 54.7, "C55": 59.3, "C66": 73.8, "C14": 1.9, "C15": 15.2, "C16": -6.3, "C24": 38.6, "C25": 13.0, "C26": 2.0, "C34": 20.0, "C35": 16.7, "C36": 5.2, "C45": -1.0, "C46": 1.4, "C56": 3.0}, "density_g_per_cm3": 6.07, "hydrostatic_bulk_modulus_GPa": 96.8, "bulk_modulus_bounds_GPa": [96.8, 125], "shear_modulus_bounds_GPa": [48.1, 58.9], "universal_anisotropy_index": 1.4, "bulk_over_shear_modulus": 2.07, "young_moduli_along_x_y_z_GPa": [125, 77.7, 156], "linear_compressibilities_along_x_y_z_per_TPa": [0.01, 6.92, 3.4], "longitudinal_sound_speed_km_per_s": 5.47, "transverse_sound_speed_km_per_s": 2.97, "mean_sound_speed_km_per_s": 3.31, "debye_temperature_K": 402, "minimum_lattice_thermal_conductivity_W_per_m_K": 1.1}, "structure": {"cell": {"a": 6.622, "b": 6.635, "c": 6.638, "alpha": 98.03, "beta": 98.81, "gamma": 100.44}, "sites": [["La", "1a", 0, 0, 0], ["La", "1a", 0.0981, 0.2662, 0.5671], ["La", "1a", 0.4024, 0.788, 0.7201], ["La", "1a", 0.5629, 0.0938, 0.2636], ["Zr", "1a", 0.3245, 0.5352, 0.1561], ["Zr", "1a", 0.7177, 0.4068, 0.8758], ["Zr", "1a", 0.8445, 0.7008, 0.4631], ["O", "1a", 0.023, 0.3791, 0.9584], ["O", "1a", 0.1016, 0.9446, 0.6737], ["O", "1a", 0.1052, 0.5824, 0.4159], ["O", "1a", 0.275, 0.2513, 0.2676], ["O", "1a", 0.2855, 0.81, 0.0546], ["O", "1a", 0.3974, 0.4544, 0.8392], ["O", "1a", 0.5244, 0.7588, 0.4076], ["O", "1a", 0.6384, 0.0971, 0.9184], ["O", "1a", 0.663, 0.4872, 0.1846], ["O", "1a", 0.7522, 0.3183, 0.5696], ["O", "1a", 0.7701, 0.6994, 0.7692], ["O", "1a", 0.8801, 0.9529, 0.3097]], "relaxed_in": "r²SCAN", "starting_structure": "a guess, made by putting other elements into another crystal's structure, and relaxing or resizing it with learned potentials"}, "ground_state": {"method": "r²SCAN", "program": "dft", "energy_above_hull_meV_per_atom": 65, "magnetic_order": "none"}, "notes_on_the_results": {"notes": ["The remaining notes are on the crystal's structure and ground state.", "Another structure of this formula, one built by analogy with a form of Y₄Zr₃O₁₂, in space group P-1, lies 24 meV per atom below the crystal."]}, "run_times": {"this_property": ["r²SCAN relaxation in a fixed cell for the elastic constants, 13 runs (19 atoms, 75 k-points): from 26 s (3 steps) to 58 s (6 steps) on 16 vCPUs (AMD EPYC), summing to 9.8 min."]}}